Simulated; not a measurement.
{"formula": "La3YBi5", "space_group": "P6_3/mcm", "property": "Bader charges", "method": {"name": "r²SCAN+rVV10, with Bader's analysis of the density", "program": "our DFT code", "known_error": "In our tests on over 100 crystals, our DFT code's and VASP's mean charges of an element differed by 0.01 e in the median, and by about 0.3 e at most, in perchlorates, where our DFT code's match a calculation with all the electrons."}, "notes": ["Sites are numbered by element in the order of the structure's list, and are given only where an element's atoms differ by 0.05 e or more.", "A Bader charge is not an oxidation state: in a salt it's usually smaller, and in an alloy it also counts how the atoms share the space.", "Our own script averages the atoms' charges, and gives any maximum of the density on a bond between two like atoms of a non-metal or metalloid to those atoms.", "Electrons between the atoms, as in an electride, count as an atom's unless the density has a maximum there.", "The values leave out spin–orbit coupling."], "structure": {"cell": {"a": 9.871, "c": 6.683}, "sites": [["La", "6g", 0.3827, 0, 0.25], ["Y", "2b", 0, 0, 0], ["Bi", "4d", "1/3", "2/3", 0], ["Bi", "6g", 0.7312, 0, 0.25]], "relaxed_in": "r²SCAN+rVV10", "starting_structure": "a guess, made by putting other elements into another crystal's structure, and relaxing or resizing it with learned potentials"}, "values": {"mean_charges_e": {"La": 1.46, "Y": 1.51, "Bi": -1.18}, "charges_of_unlike_sites_e": {"Bi1": -0.91, "Bi2": -1.36}, "mean_basin_volumes_Å3": {"La": 24.4, "Y": 16.8, "Bi": 38.4}}, "ground_state": {"method": "r²SCAN+rVV10", "program": "our DFT code", "energy_above_hull_meV_per_atom": 38, "magnetic_order": "none"}, "run_times": {"this_property": ["Our DFT code, r²SCAN+rVV10 single point with Bader charges (18 atoms, 200 k-points): 25 s on 16 vCPUs (AMD EPYC)."]}}